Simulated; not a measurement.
{"series": "Pairs of N on a site of O with a defect on a site of In in bixbyite In2O3, at the charge +2", "what_changes": "the partner", "about": "These values are gathered from the members' own records, and the series may have further members that aren't given here. A pair of members is compared in the methods that have both. The methods disagree on it if two put it in opposite orders, each by more than any stated margin, and it's otherwise too close to tell if one is within that margin. Signs are counted likewise. A percentage is null where the mean size is within the margin. Agreement between methods doesn't show that they're right.", "quantities": [{"quantity": "the relaxation volume with the Fermi level tied to the conduction band's edge, in Å³", "methods_and_checks": ["Plane-wave PAW DFT, from supercells' stresses, with each method on its own lattice. Against measurements, and as a share of their mean size, HSE06 missed the volumes of 12 dopants in Si, Ge, GaAs and diamond by 20% on average, the pressure shifts of 16 levels in Si, Ge, GaAs and InP by 19%, and the traceless dipoles of 6 defects in Si and diamond by 26%, with every clear sign right. Most of those levels' shifts are largely the band's own. No other host was checked, and so no oxide or nitride."], "members": [{"member": "Al on a site of In", "HSE06": 10.2, "DD-r²SCAN": 9.5, "r²SCAN": 9.1}, {"member": "Hf on a site of In", "note": "In the search this pair lay above its separated parts at every Fermi level, so it isn't bound, and would last only while they can't move.", "HSE06": 15.7, "DD-r²SCAN": 15.1, "r²SCAN": 14.6}, {"member": "Mg on a site of In", "HSE06": 16.6, "DD-r²SCAN": 15.5, "r²SCAN": 15.2}, {"member": "Mo on a site of In", "HSE06": 10.4, "DD-r²SCAN": 9.9, "r²SCAN": 9.6}, {"member": "Sn on a site of In", "note": "In the search this pair lay above its separated parts at every Fermi level, so it isn't bound, and would last only while they can't move.", "HSE06": 13.4, "DD-r²SCAN": 12.7, "r²SCAN": 12.8}, {"member": "Ti on a site of In", "HSE06": 9.1, "DD-r²SCAN": 8.7, "r²SCAN": 8.4}, {"member": "W on a site of In", "HSE06": 10.4, "DD-r²SCAN": 9.9, "r²SCAN": 9.5}, {"member": "Zn on a site of In", "HSE06": 17.2, "DD-r²SCAN": 16.0, "r²SCAN": 15.6}, {"member": "Zr on a site of In", "note": "In the search this pair lay above its separated parts at every Fermi level, so it isn't bound, and would last only while they can't move.", "HSE06": 16.1, "DD-r²SCAN": 15.8, "r²SCAN": 15.5}, {"member": "a vacancy of In", "HSE06": 16.4, "DD-r²SCAN": 15.0, "r²SCAN": 14.7}], "agreement": {"margin": 0.7, "all methods": {"on_each_member's_sign": {"agree": 10, "disagree": 0}, "on_each_pair's_order": {"agree": 33, "disagree": 0, "too_close_to_tell": 12}}, "DD-r²SCAN against HSE06": {"on_each_member's_sign": {"agree": 10, "disagree": 0}, "on_each_pair's_order": {"agree": 34, "disagree": 0, "too_close_to_tell": 11}, "mean_difference": -0.74, "mean_absolute_difference_as_percent_of_the_mean_size": 5.5, "mean_absolute_difference_in_changes_between_members_as_percent_of_their_mean_size": 11.5}, "r²SCAN against HSE06": {"on_each_member's_sign": {"agree": 10, "disagree": 0}, "on_each_pair's_order": {"agree": 33, "disagree": 0, "too_close_to_tell": 12}, "mean_difference": -1.05, "mean_absolute_difference_as_percent_of_the_mean_size": 7.7, "mean_absolute_difference_in_changes_between_members_as_percent_of_their_mean_size": 12.9}}}]}